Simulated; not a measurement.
{"material": "P6₃/mmc InGaO₃(11-20) on Imma Zn₂SnO₄(001) [spinel (100)]", "family": "junctions of semiconductors and insulators", "design": {"substrate": "Zn2SnO4", "film": "InGaO3", "fit": 1}, "method": "One abrupt interface between two stoichiometric slabs in vacuum, at 0 K, with the film strained to the substrate. Indices are on the axes of each space group's standard setting. Each crystal was relaxed beforehand in r²SCAN+rVV10 in VASP. The learned potential PET-MAD ranked its faces and endings, and with D3 chose the arrangement, and but for magnetic metals and some other magnets set the film's thinning and inner displacements and each slab's far face, which DFT holds as they are. r²SCAN+rVV10 in our DFT code (PAW, 480 eV, dipole correction) relaxed up to 6 Å on each side of the interface, and the same atoms of each slab alone, for up to three pairs of endings. The values are those of the pair with the highest work of separation less the cost of its two cuts, which is the potential's less what the bare slabs gain in DFT. Band edges are those of the unstrained bulk crystals in HSE06, plus any spin–orbit shift from r²SCAN in VASP, lined up by the atoms' potentials in each slab's middle, and followed to the interface along any field there.", "check_against_measurements": {"summary": "The valence offsets were compared with published measurements on 103 pairs, whatever face was measured, and the conduction offsets on 40, many of them derived from measured gaps. They were 0.91 and 0.93 eV off (root mean square). Half of the valence offsets were within 0.38 eV, but 19 missed by over 1 eV, and the worst by 3.9 eV. Sorted afterwards, those with a face that is said to be made neutral by a partly filled plane, or with a warning of a field, did no better than predicting no change, and those with a gap of over 6 eV were about 1.2 eV off. The work and the dipole are unchecked. About a fifth of the library was added after this comparison: most of its magnets, ordered alloys and semimetals, every crystal of over 24 atoms, and those with Pr, Nd or a noble gas.", "properties": {"valence offset": {"bar": "missed, with a mean error in a change of 0.92 eV, against a bar of 0.35 and 1.76 for predicting no change", "least_change_taken_as_resolved": "0.95 eV"}, "conduction offset": {"bar": "missed, with a mean error in a change of 0.70 eV, against a bar of 0.35 and 1.42 for predicting no change", "least_change_taken_as_resolved": "0.95 eV"}}}, "known_limit": "Our DFT code often warns that a k-mesh, which is shifted off Γ, lacks the crystal's symmetry. For 107 bulk crystals with that warning, the HSE06 gaps were within 0.1 eV of VASP's. Its effect on the slabs is untested.", "warnings": ["Zn₂SnO₄ is a small ordered cell, which stands for a crystal whose mixed atoms are usually disordered. Its gap and band edges may differ from a random one's by a few tenths of an eV.", "Nothing tests how far the two crystals would react in time, or whether this interface could be grown. Other faces, endings or oxygen contents can give very different values."], "substrate": {"formula": "Zn2SnO4", "space_group": "Imma", "lattice_lengths_A": [5.984, 6.236, 8.66], "face": "(001)", "cells_in_the_ending": 1, "outer_planes_before_relaxing": "Sn₂O₄, Zn at 1.2 Å, Zn₂O₄ at 2.2 Å", "on_the_relaxed_bare_face": "each element's outermost atom lies at a depth of 0.0 Å for O, 0.2 Å for Sn and 1.2 Å for Zn", "hse06_gap_eV": 2.82, "r2scan_rvv10_gap_without_spin_orbit_coupling_eV": 1.53, "spin_orbit_coupling_included": true, "bare_ionisation_energy_eV": 6.77, "bare_electron_affinity_eV": 3.95}, "film": {"formula": "InGaO3", "space_group": "P6_3/mmc", "lattice_lengths_A": [3.322, 3.322, 12.027], "face": "(11-20)", "cells_in_the_ending": 1, "outer_planes_before_relaxing": "In₂Ga₂O₆, In₂Ga₂O₆ at 1.7 Å", "on_the_relaxed_bare_face": "each element's outermost atom lies at a depth of 0.0 Å for O, 0.2 Å for In and 0.2 Å for Ga", "note": "The lattice lengths are the unstrained crystal's, and the bare levels the strained film's.", "hse06_gap_eV": 3.3, "r2scan_rvv10_gap_without_spin_orbit_coupling_eV": 2.19, "spin_orbit_coupling_included": true, "bare_ionisation_energy_eV": 7.27, "bare_electron_affinity_eV": 3.97}, "fit": "1 cell of InGaO₃(11-20) on 2 of Zn₂SnO₄(001), with [1-100] along [100], in 74.6 Å² and 278 atoms; the film is strained by +4.0% and +3.7% in the plane and −3.0% along its normal", "values": {"valence_offset_eV": -0.83, "conduction_offset_eV": -0.35, "work_of_separation_J_per_m2": 1.86, "shortest_distance_across_A": 2.01, "interface_dipole_eV": -0.33, "alignment": "staggered (type II), with the lower conduction edge in InGaO₃ and the higher valence edge in Zn₂SnO₄"}, "standard_errors": {}, "definitions": {"valence_offset_eV": "The film's valence edge less the substrate's.", "conduction_offset_eV": "The film's conduction edge less the substrate's.", "work_of_separation_J_per_m2": "The energy to part the interface into two relaxed slabs, with the film still strained.", "shortest_distance_across_A": "The shortest distance between an atom of the substrate and one of the film.", "interface_dipole_eV": "How far joining raises the film's levels against the substrate's, from where a common vacuum level puts them."}, "search": ["the learned potential PET-MAD, with D3's dispersion, relaxed 32 placings of 2 pairs of endings, and has a work of separation of 1.76 J/m² for this one", "Zn₂SnO₄ ends, before relaxing and in one cell of its face, in Sn₂O₄, Zn at 1.2 Å, Zn₂O₄ at 2.2 Å", "InGaO₃ ends, before relaxing and in one cell of its face, in In₂Ga₂O₆, In₂Ga₂O₆ at 1.7 Å", "Zn₂SnO₄'s indices are on its ordered cell's axes, and its (001) is the (100) face of its parent spinel"], "other_endings": ["in the same DFT with Zn₂SnO₄ ending in Zn, Zn₂O₄ at 0.9 Å, Zn at 1.9 Å, which ranks 0.15 J/m² behind: valence offset −1.01 eV, conduction offset −0.53 eV, dipole −0.65 eV and work of separation 1.67 J/m², with a bare ionisation energy of 6.91 eV for Zn₂SnO₄ and O–Zn nearest across (its joined cell's furthest atom, of In, moved 0.55 Å)"], "bonding": "shortest distance across 2.01 Å (O–Sn, the film's atom first); contacts within 1.17 times their covalent radii and 0.7 Å of both atoms' shortest: O–Sn 5.4 per nm² at 2.01–2.07 Å, In–O 5.4 per nm² at 2.21–2.33 Å", "structure": {"cell_A": [[5.984, 0.0, 0.0], [0.0, 12.472, 0.0], [0.0, 0.0, 56.0]], "symbols": "Zn O O Zn Zn O O Zn O O Sn Sn O O Zn O O Zn Zn O O Zn O O Sn Sn O O Zn O O Zn Zn O O Zn O O Sn Sn O O Zn O O Zn Zn O O Zn O O Sn Sn O O Zn O O Zn Zn O O Zn O O Sn Sn O O Zn O O Zn Zn O O Zn O O Sn Sn O O Zn O O Zn Zn O O Zn O O Sn Sn O O Zn O O Zn Zn O O Zn O O Sn Sn O O Zn O O Zn Zn O O Zn O O Sn Sn O O Zn O O Zn Zn O O Zn O O Sn Sn O O Zn O O Zn Zn O O Zn O O Sn Sn O O Zn O O Zn Zn O O Zn O O Sn Sn O O In In Ga Ga O O O O O O In In Ga Ga O O O O O O In In Ga Ga O O O O O O In In Ga Ga O O O O O O In In Ga Ga O O O O O O In In Ga Ga O O O O O O In In Ga Ga O O O O O O In In Ga Ga O O O O O O In In Ga Ga O O O O O O In In Ga Ga O O O O O O In In Ga Ga O O O O O O", "substrate_atoms": 168, "positions_from_the_learned_potential_A": [[2.98, 4.68, 6.9], [5.98, 0.12, 7.15], [5.98, 2.99, 7.15], [1.31, 1.56, 7.29], [4.67, 1.56, 7.29], [2.99, 2.91, 7.34], [2.99, 0.2, 7.34], [5.98, 4.68, 8.02], [1.61, 1.56, 9.45], [4.38, 1.56, 9.45], [2.99, 3.1, 9.45], [2.99, 0.02, 9.45], [4.35, 4.68, 9.38], [1.63, 4.68, 9.37], [0.0, 1.56, 10.65], [2.99, 3.23, 11.48], [2.99, 6.12, 11.48], [4.49, 4.68, 11.58], [1.5, 4.68, 11.58], [0.0, 6.13, 11.7], [0.0, 3.22, 11.7], [2.99, 1.56, 12.52], [4.59, 4.68, 13.73], [1.4, 4.68, 13.73], [0.0, 0.0, 13.74], [0.0, 3.12, 13.74], [1.4, 1.56, 13.75], [4.59, 1.56, 13.75], [2.99, 4.68, 14.96], [0.0, 0.11, 15.78], [0.0, 3.01, 15.78], [1.5, 1.56, 15.91], [4.49, 1.56, 15.91], [2.99, 3.01, 16.03], [2.99, 0.11, 16.03], [0.0, 4.68, 16.85], [1.59, 1.56, 18.06], [4.39, 1.56, 18.06], [2.99, 3.12, 18.07], [2.99, 0.0, 18.07], [4.39, 4.68, 18.08], [1.59, 4.68, 18.08], [0.0, 1.56, 19.29], [2.99, 3.22, 20.11], [2.99, 6.13, 20.11], [4.49, 4.68, 20.24], [1.5, 4.68, 20.24], [0.0, 6.13, 20.36], [0.0, 3.22, 20.36], [2.99, 1.56, 21.18], [4.59, 4.68, 22.39], [1.4, 4.68, 22.39], [0.0, 0.0, 22.4], [0.0, 3.12, 22.4], [1.4, 1.56, 22.41], [4.59, 1.56, 22.41], [2.99, 4.68, 23.62], [0.0, 0.11, 24.44], [0.0, 3.01, 24.44], [1.5, 1.56, 24.57], [4.49, 1.56, 24.57], [2.99, 3.01, 24.69], [2.99, 0.11, 24.69], [0.0, 4.68, 25.51], [1.59, 1.56, 26.71], [4.39, 1.55, 26.71], [3.0, 3.12, 26.73], [2.98, 0.0, 26.73], [4.4, 4.68, 26.73], [1.61, 4.68, 26.72], [5.98, 1.55, 27.95], [3.0, 3.22, 28.76], [3.01, 6.14, 28.76], [4.48, 4.7, 28.91], [1.53, 4.68, 28.86], [0.05, 6.1, 29.0], [0.01, 3.26, 28.95], [2.94, 1.56, 29.89], [4.59, 4.75, 31.06], [1.52, 4.59, 31.03], [5.92, 0.0, 31.04], [0.04, 3.12, 30.97], [1.32, 1.52, 31.04], [4.6, 1.61, 31.01], [2.98, 10.91, 6.9], [5.98, 6.36, 7.15], [5.98, 9.23, 7.15], [1.31, 7.79, 7.29], [4.67, 7.79, 7.29], [2.99, 9.15, 7.34], [2.99, 6.44, 7.34], [5.98, 10.91, 8.02], [1.61, 7.79, 9.45], [4.38, 7.79, 9.45], [2.99, 9.33, 9.45], [2.99, 6.25, 9.45], [4.35, 10.91, 9.38], [1.63, 10.91, 9.37], [0.0, 7.79, 10.65], [2.99, 9.47, 11.48], [2.99, 12.36, 11.48], [4.49, 10.91, 11.58], [1.5, 10.91, 11.58], [0.0, 12.37, 11.7], [0.0, 9.46, 11.7], [2.99, 7.79, 12.52], [4.59, 10.91, 13.73], [1.4, 10.91, 13.73], [0.0, 6.24, 13.74], [0.0, 9.35, 13.74], [1.4, 7.79, 13.75], [4.59, 7.79, 13.75], [2.99, 10.91, 14.96], [0.0, 6.34, 15.78], [0.0, 9.25, 15.78], [1.5, 7.79, 15.91], [4.49, 7.79, 15.91], [2.99, 9.25, 16.03], [2.99, 6.34, 16.03], [0.0, 10.91, 16.85], [1.59, 7.79, 18.06], [4.39, 7.79, 18.06], [2.99, 9.35, 18.07], [2.99, 6.24, 18.07], [4.39, 10.91, 18.08], [1.59, 10.91, 18.08], [0.0, 7.79, 19.29], [2.99, 9.46, 20.11], [2.99, 12.37, 20.11], [4.49, 10.91, 20.24], [1.5, 10.91, 20.24], [0.0, 12.37, 20.36], [0.0, 9.46, 20.36], [2.99, 7.79, 21.18], [4.59, 10.91, 22.39], [1.4, 10.91, 22.39], [0.0, 6.24, 22.4], [0.0, 9.35, 22.4], [1.4, 7.79, 22.41], [4.59, 7.79, 22.41], [2.99, 10.91, 23.62], [0.0, 6.34, 24.44], [0.0, 9.25, 24.44], [1.5, 7.79, 24.57], [4.49, 7.79, 24.57], [2.99, 9.25, 24.69], [2.99, 6.34, 24.69], [0.0, 10.91, 25.51], [1.59, 7.79, 26.71], [4.4, 7.8, 26.72], [2.99, 9.35, 26.73], [3.0, 6.24, 26.72], [4.38, 10.92, 26.72], [1.59, 10.91, 26.73], [0.01, 7.78, 27.95], [2.98, 9.45, 28.76], [2.97, 12.38, 28.76], [4.45, 10.91, 28.86], [1.51, 10.93, 28.91], [5.94, 12.34, 29.0], [5.98, 9.49, 28.95], [3.04, 7.79, 29.88], [4.47, 10.83, 31.02], [1.39, 10.98, 31.06], [0.07, 6.24, 31.04], [5.95, 9.35, 30.97], [1.39, 7.85, 31.0], [4.66, 7.75, 31.03], [2.99, 10.78, 48.9], [2.99, 4.55, 48.9], [1.37, 7.97, 48.84], [4.61, 1.73, 48.84], [3.17, 8.34, 49.02], [2.8, 2.1, 49.03], [1.07, 9.91, 49.1], [4.61, 12.26, 49.03], [4.9, 3.67, 49.1], [1.37, 6.03, 49.03], [5.98, 11.18, 47.58], [0.0, 4.94, 47.58], [4.11, 7.97, 47.47], [1.87, 1.74, 47.47], [0.04, 7.93, 47.46], [5.94, 1.69, 47.46], [4.16, 10.03, 47.3], [1.93, 12.18, 47.53], [1.82, 3.8, 47.3], [4.05, 5.94, 47.53], [3.01, 11.18, 45.83], [2.97, 4.95, 45.82], [1.02, 8.03, 45.82], [4.96, 1.79, 45.82], [2.98, 7.96, 45.89], [3.0, 1.73, 45.89], [1.05, 10.04, 45.87], [4.97, 12.24, 45.83], [4.93, 3.81, 45.87], [1.01, 6.01, 45.83], [5.98, 11.14, 44.25], [5.98, 4.9, 44.25], [3.95, 8.02, 44.25], [2.02, 1.78, 44.25], [5.91, 8.02, 44.25], [0.07, 1.78, 44.25], [4.0, 10.05, 44.25], [1.98, 12.23, 44.25], [1.98, 3.81, 44.25], [4.0, 5.99, 44.25], [2.99, 11.14, 42.64], [2.99, 4.9, 42.64], [0.96, 8.02, 42.64], [5.02, 1.78, 42.64], [2.92, 8.02, 42.64], [3.06, 1.78, 42.64], [1.01, 10.05, 42.64], [4.97, 12.23, 42.64], [4.97, 3.81, 42.64], [1.01, 5.99, 42.64], [5.98, 11.14, 41.03], [5.98, 4.9, 41.03], [3.95, 8.02, 41.03], [2.02, 1.78, 41.03], [5.91, 8.02, 41.03], [0.07, 1.78, 41.03], [4.0, 10.05, 41.03], [1.98, 12.23, 41.03], [1.98, 3.81, 41.03], [4.0, 5.99, 41.03], [2.99, 11.14, 39.42], [2.99, 4.9, 39.42], [0.96, 8.02, 39.42], [5.02, 1.78, 39.42], [2.92, 8.02, 39.42], [3.06, 1.78, 39.42], [1.01, 10.05, 39.42], [4.97, 12.23, 39.42], [4.97, 3.81, 39.42], [1.01, 5.99, 39.42], [5.98, 11.14, 37.81], [5.98, 4.9, 37.81], [3.95, 8.02, 37.81], [2.02, 1.78, 37.81], [5.91, 8.02, 37.81], [0.07, 1.78, 37.81], [4.0, 10.05, 37.81], [1.98, 12.23, 37.81], [1.98, 3.81, 37.81], [4.0, 5.99, 37.81], [3.0, 11.23, 36.14], [2.98, 5.0, 36.14], [1.0, 8.02, 36.3], [4.98, 1.78, 36.29], [2.97, 7.96, 36.17], [3.01, 1.72, 36.17], [1.06, 10.05, 36.17], [4.95, 12.24, 36.24], [4.92, 3.81, 36.17], [1.03, 6.01, 36.24], [0.08, 11.2, 34.54], [5.9, 4.97, 34.54], [4.03, 8.34, 34.64], [1.95, 2.11, 34.64], [5.8, 7.83, 34.86], [0.18, 1.58, 34.85], [4.17, 10.23, 34.62], [2.06, 11.92, 34.2], [1.81, 3.99, 34.62], [3.92, 5.68, 34.2], [3.04, 10.74, 32.71], [2.96, 4.49, 32.71], [1.06, 7.97, 33.35], [4.92, 1.73, 33.34], [2.79, 8.56, 33.3], [3.19, 2.32, 33.3], [0.2, 9.55, 32.95], [5.2, 12.41, 32.98], [5.76, 3.32, 32.95], [0.77, 6.19, 32.98]], "relaxed_positions_A": [[2.98, 4.68, 6.9], [5.98, 0.12, 7.15], [5.98, 2.99, 7.15], [1.31, 1.56, 7.29], [4.67, 1.56, 7.29], [2.99, 2.91, 7.34], [2.99, 0.2, 7.34], [5.98, 4.68, 8.02], [1.61, 1.56, 9.45], [4.38, 1.56, 9.45], [2.99, 3.1, 9.45], [2.99, 0.02, 9.45], [4.35, 4.68, 9.38], [1.63, 4.68, 9.37], [0.0, 1.56, 10.65], [2.99, 3.23, 11.48], [2.99, 6.12, 11.48], [4.49, 4.68, 11.58], [1.5, 4.68, 11.58], [0.0, 6.13, 11.7], [0.0, 3.22, 11.7], [2.99, 1.56, 12.52], [4.59, 4.68, 13.73], [1.4, 4.68, 13.73], [0.0, 0.0, 13.74], [0.0, 3.12, 13.74], [1.4, 1.56, 13.75], [4.59, 1.56, 13.75], [2.99, 4.68, 14.96], [0.0, 0.11, 15.78], [0.0, 3.01, 15.78], [1.5, 1.56, 15.91], [4.49, 1.56, 15.91], [2.99, 3.01, 16.03], [2.99, 0.11, 16.03], [0.0, 4.68, 16.85], [1.59, 1.56, 18.06], [4.39, 1.56, 18.06], [2.99, 3.12, 18.07], [2.99, 0.0, 18.07], [4.39, 4.68, 18.08], [1.59, 4.68, 18.08], [0.0, 1.56, 19.29], [2.99, 3.22, 20.11], [2.99, 6.13, 20.11], [4.49, 4.68, 20.24], [1.5, 4.68, 20.24], [0.0, 6.13, 20.36], [0.0, 3.22, 20.36], [2.99, 1.56, 21.18], [4.59, 4.68, 22.39], [1.4, 4.68, 22.39], [0.0, 0.0, 22.4], [0.0, 3.12, 22.4], [1.4, 1.56, 22.41], [4.59, 1.56, 22.41], [2.99, 4.68, 23.62], [0.0, 0.11, 24.44], [0.0, 3.01, 24.44], [1.5, 1.56, 24.57], [4.49, 1.56, 24.57], [2.99, 3.01, 24.69], [2.99, 0.11, 24.69], [0.0, 4.68, 25.51], [1.59, 1.56, 26.72], [4.39, 1.55, 26.71], [3.0, 3.12, 26.73], [2.98, 0.0, 26.72], [4.39, 4.68, 26.73], [1.61, 4.68, 26.72], [5.98, 1.55, 27.94], [3.0, 3.21, 28.76], [3.01, 6.14, 28.75], [4.48, 4.7, 28.9], [1.53, 4.68, 28.86], [0.05, 6.11, 29.01], [0.0, 3.25, 28.96], [2.95, 1.56, 29.88], [4.59, 4.74, 31.07], [1.52, 4.59, 31.03], [5.92, 0.0, 31.03], [0.04, 3.12, 30.97], [1.33, 1.52, 31.04], [4.6, 1.61, 31.01], [2.98, 10.91, 6.9], [5.98, 6.36, 7.15], [5.98, 9.23, 7.15], [1.31, 7.79, 7.29], [4.67, 7.79, 7.29], [2.99, 9.15, 7.34], [2.99, 6.44, 7.34], [5.98, 10.91, 8.02], [1.61, 7.79, 9.45], [4.38, 7.79, 9.45], [2.99, 9.33, 9.45], [2.99, 6.25, 9.45], [4.35, 10.91, 9.38], [1.63, 10.91, 9.37], [0.0, 7.79, 10.65], [2.99, 9.47, 11.48], [2.99, 12.36, 11.48], [4.49, 10.91, 11.58], [1.5, 10.91, 11.58], [0.0, 12.37, 11.7], [0.0, 9.46, 11.7], [2.99, 7.79, 12.52], [4.59, 10.91, 13.73], [1.4, 10.91, 13.73], [0.0, 6.24, 13.74], [0.0, 9.35, 13.74], [1.4, 7.79, 13.75], [4.59, 7.79, 13.75], [2.99, 10.91, 14.96], [0.0, 6.34, 15.78], [0.0, 9.25, 15.78], [1.5, 7.79, 15.91], [4.49, 7.79, 15.91], [2.99, 9.25, 16.03], [2.99, 6.34, 16.03], [0.0, 10.91, 16.85], [1.59, 7.79, 18.06], [4.39, 7.79, 18.06], [2.99, 9.35, 18.07], [2.99, 6.24, 18.07], [4.39, 10.91, 18.08], [1.59, 10.91, 18.08], [0.0, 7.79, 19.29], [2.99, 9.46, 20.11], [2.99, 12.37, 20.11], [4.49, 10.91, 20.24], [1.5, 10.91, 20.24], [0.0, 12.37, 20.36], [0.0, 9.46, 20.36], [2.99, 7.79, 21.18], [4.59, 10.91, 22.39], [1.4, 10.91, 22.39], [0.0, 6.24, 22.4], [0.0, 9.35, 22.4], [1.4, 7.79, 22.41], [4.59, 7.79, 22.41], [2.99, 10.91, 23.62], [0.0, 6.34, 24.44], [0.0, 9.25, 24.44], [1.5, 7.79, 24.57], [4.49, 7.79, 24.57], [2.99, 9.25, 24.69], [2.99, 6.34, 24.69], [0.0, 10.91, 25.51], [1.6, 7.79, 26.71], [4.39, 7.8, 26.72], [2.98, 9.35, 26.73], [3.0, 6.24, 26.72], [4.38, 10.91, 26.72], [1.59, 10.92, 26.73], [0.01, 7.78, 27.94], [2.98, 9.45, 28.76], [2.97, 12.38, 28.75], [4.45, 10.91, 28.86], [1.51, 10.94, 28.9], [5.94, 12.34, 29.01], [5.98, 9.49, 28.96], [3.04, 7.79, 29.88], [4.46, 10.83, 31.03], [1.39, 10.98, 31.07], [0.06, 6.24, 31.03], [5.94, 9.35, 30.97], [1.38, 7.84, 31.01], [4.65, 7.75, 31.04], [2.99, 10.78, 48.89], [2.99, 4.54, 48.89], [1.38, 7.96, 48.83], [4.61, 1.73, 48.83], [3.18, 8.34, 49.02], [2.81, 2.1, 49.02], [1.08, 9.9, 49.09], [4.61, 12.26, 49.02], [4.91, 3.67, 49.09], [1.37, 6.02, 49.02], [5.98, 11.18, 47.57], [0.0, 4.94, 47.57], [4.11, 7.97, 47.46], [1.88, 1.73, 47.47], [0.04, 7.92, 47.46], [5.94, 1.69, 47.46], [4.17, 10.03, 47.29], [1.93, 12.18, 47.52], [1.82, 3.79, 47.29], [4.05, 5.94, 47.52], [3.01, 11.18, 45.82], [2.97, 4.94, 45.82], [1.02, 8.03, 45.81], [4.97, 1.79, 45.81], [2.98, 7.96, 45.88], [3.01, 1.72, 45.88], [1.05, 10.04, 45.87], [4.97, 12.24, 45.83], [4.93, 3.8, 45.87], [1.01, 6.0, 45.83], [5.98, 11.14, 44.25], [5.98, 4.9, 44.25], [3.96, 8.02, 44.25], [2.03, 1.78, 44.25], [5.91, 8.02, 44.25], [0.07, 1.78, 44.25], [4.0, 10.05, 44.25], [1.98, 12.22, 44.25], [1.98, 3.81, 44.25], [4.0, 5.99, 44.25], [2.99, 11.14, 42.63], [2.99, 4.9, 42.63], [0.96, 8.02, 42.63], [5.02, 1.78, 42.64], [2.92, 8.02, 42.64], [3.07, 1.78, 42.64], [1.01, 10.05, 42.64], [4.97, 12.22, 42.63], [4.97, 3.81, 42.64], [1.01, 5.99, 42.63], [5.98, 11.14, 41.02], [5.98, 4.9, 41.02], [3.96, 8.02, 41.02], [2.03, 1.78, 41.02], [5.91, 8.02, 41.02], [0.07, 1.78, 41.02], [4.0, 10.05, 41.02], [1.98, 12.22, 41.02], [1.98, 3.81, 41.02], [4.0, 5.99, 41.02], [2.99, 11.14, 39.41], [2.99, 4.9, 39.41], [0.96, 8.02, 39.41], [5.02, 1.78, 39.41], [2.92, 8.02, 39.41], [3.07, 1.78, 39.41], [1.01, 10.05, 39.41], [4.97, 12.22, 39.41], [4.97, 3.81, 39.41], [1.01, 5.99, 39.41], [5.98, 11.14, 37.8], [5.98, 4.9, 37.8], [3.96, 8.02, 37.8], [2.03, 1.78, 37.8], [5.91, 8.02, 37.8], [0.07, 1.78, 37.8], [4.0, 10.05, 37.8], [1.98, 12.22, 37.8], [1.98, 3.81, 37.8], [4.0, 5.99, 37.8], [3.0, 11.23, 36.13], [2.98, 4.99, 36.13], [1.0, 8.01, 36.29], [4.98, 1.78, 36.29], [2.97, 7.95, 36.17], [3.01, 1.72, 36.17], [1.06, 10.04, 36.17], [4.94, 12.25, 36.24], [4.92, 3.8, 36.17], [1.04, 6.01, 36.24], [0.08, 11.19, 34.54], [5.9, 4.96, 34.54], [4.03, 8.34, 34.64], [1.95, 2.11, 34.64], [5.8, 7.81, 34.85], [0.18, 1.58, 34.85], [4.17, 10.22, 34.62], [2.06, 11.91, 34.19], [1.81, 3.99, 34.62], [3.92, 5.68, 34.19], [3.03, 10.73, 32.71], [2.95, 4.49, 32.71], [1.06, 7.96, 33.33], [4.92, 1.73, 33.33], [2.79, 8.56, 33.31], [3.19, 2.32, 33.31], [0.2, 9.54, 32.95], [5.22, 12.41, 32.98], [5.78, 3.3, 32.95], [0.76, 6.18, 32.97]], "largest_force_eV_per_A": 0.054}, "run_times": ["structure search with the learned potential PET-MAD and D3 (278 atoms): 993 s on 16 vCPUs (AMD EPYC).", "r²SCAN+rVV10 potentials and edges of a bulk crystal in our DFT code, 2 runs (10 to 14 atoms): 6 to 10 s each on 16 vCPUs (AMD EPYC).", "HSE06 band edges of a bulk crystal in our DFT code, 2 runs (10 to 14 atoms): 8 to 15 s each on 16 vCPUs (AMD EPYC).", "r²SCAN+rVV10 relaxation of a slab in our DFT code, 5 runs (110 to 278 atoms): 113 to 1,518 s each on 16 vCPUs (AMD EPYC).", "r²SCAN+rVV10 single point of a slab in our DFT code, 5 runs (110 to 278 atoms): 41 to 482 s each on 16 vCPUs (AMD EPYC)."]}